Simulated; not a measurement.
{"series": "Thermal ALD on Al₃Ta(110) with Al(CH3CH(CH2)CH3)3", "what_changes": "the metal's precursor", "about": "These values are gathered from the members' own records, and the series may have further members that aren't given here. A pair of members is compared in the methods that have both. The methods disagree on it if two put it in opposite orders, each by more than any stated margin, and it's otherwise too close to tell if one is within that margin. Signs are counted likewise. A percentage is null where the mean size is within the margin. Agreement between methods doesn't show that they're right.", "quantities": [{"quantity": "the lowest temperature at which the film grows, limited or not, in K", "methods_and_checks": ["Our own mean-field simulations of thermal ALD on one face of the film, every 25 °C from 50 to 650 °C, with rate constants from plane-wave DFT: rev-vdW-DF2's structures and vibrations, and each functional's single points. Doses are 10 Pa of the precursor for 2 s and 100 Pa of each co-reactant for 10 s. optB88-vdW is close kin to rev-vdW-DF2, and RPBE has no dispersion, which can give a molecule a false barrier to landing. The model has only the film's own surface and buries free carbon only where a quantity says so, so it can miss the decomposition that ends a real window. It assumes that by-products never return, so that an uphill cycle can run, that a dose of Si or B limits itself, and that just one layer of a compound film can react in a cycle, and mixes freely. It also assumes that H and a co-reactant's own species don't crowd the precursor's, though in DFT's layers they do. Many windows rest on that, so a note gives rev-vdW-DF2's value with shared crowding where it differs. Each cycle has its own list of steps, whose choice can change a carbon-bearing precursor's growth hundreds of times, and decide whether there is any. A full layer can jam, since a step's products need their whole size in it, which can give a false lack of growth. Growth can be very sensitive to those sizes: making one residue 7% smaller cut one cycle's a hundredfold, and giving fragments that differ only in H their own sizes, in place of one, moved some onsets by over 200 K, in several functionals alike. Growth counts as the film's where it's near its composition, the precursor doesn't go on depositing with its residues, and no one foreign solid stays favoured, with over one atom a nm² of its foreign elements on the face, through all the doses (in unlimited growth, the precursor's) of the last cycle, or of most of the last ones where they swing. One usually is after some dose, so a real film may be impure. Growth doesn't count as self-limited where a longer dose of the precursor, or of a co-reactant with Al or Zn, was found to raise the deposit steeply, to several layers. All four functionals put every checked deposition from a halide, a carbonyl or RuO4 too far uphill, by about half of its enthalpy's mean size, so a lack of growth, or etching, may be false even where they agree. This model missed our pass mark against published processes (70% of each outcome right, and temperatures within 50 K, better than guessing their median and 75% in order). So did an earlier version, whose cases guided its changes. It ran at its own doses, on flat faces, and is fitted to no case, but wasn't built blind to any. Growth counted, self-limited or not, at any temperature that the paper tried, unless one foreign solid stayed favoured. The figures are rev-vdW-DF2's. Its new cases are too few for a pass. Of 6 processes that grew the metal, it grew it in 3, but all of those are just old cases with one more dose. In 6 that grew an oxide or a nitride, it grew no metal, but nothing else either. For 7 precursors, its temperatures of decomposition were a mean 219 K from the published ones (42% of the absolute temperature; +162 K with its sign), or 120 K (23%; +40 K) if their carbon can become graphite, against 85 K for guessing their median. Many of the published ones are only upper bounds, and one is disputed. On the old cases, which are no test of the changes, it grew the metal in 19 of the 24 that did (RPBE in 4, and rev-vdW-DF2 in 2 if every adsorbate crowds every other), and wrongly in 3 of the 11 that didn't. It was off by 78 K (16%; +58 K) in 18 lowest reported temperatures of growth, against 47 K for guessing, and by 267 K (50%; +255 K) in 8 of decomposition, or 126 K (24%; +37 K) with graphite, against 86 K. Temperatures outside 50 to 650 °C count as those ends, and without graphite 9 of the 15 precursors didn't decompose below 650 °C. Most of the processes that grew the metal burn the ligands of Ru, Rh or Ir, and none confirms the model's growth from a chloride, or of a silicide or an aluminide. The model also missed our pass mark on published processes for Co, Cu, Ni, Pt, W and four nitrides, with no silicide or aluminide among them. They were listed beforehand, but the model was then changed after runs on closely related cycles, and a few weren't calculated. In rev-vdW-DF2 it grew the metal in 13 of 15 that did (7 if every adsorbate crowds every other, and 4 in RPBE), though two of those were only a Cu precursor's own decomposition. The count stayed at 13 until more of nitrogen's steps were added, which made it 14, but that came after these results had been seen, so the gain is no test. It grew the metal in just 2 of 12 more that had been set aside as poorer tests. It grew a conducting nitride in 2 of 10 that did, and only from 450 °C. Of 28 that gave an oxide, another nitride or nothing, it wrongly grew the conductor in 11 (4 with that crowding), and nothing in 14. With O₂ or O₃ as the only co-reactant, all 12 processes of Co, Cu, Ni and W really gave oxides, but it gave the metal in 7. It was off by a mean 122 K (23% of the absolute temperature; +89 K with its sign) in 11 lowest reported temperatures of growth, most of all on the nitrides, against 79 K for guessing their median. In 11 temperatures of decomposition, many only bounds and none on Cu or Ni, it was off by 264 K (51%; +264 K), or 135 K (26%; +84 K) with graphite, against 66 K. Those figures count as 650 °C the 2 that didn't grow below that, and the 7 that didn't decompose (1 with graphite)."], "members": [{"member": "Ta((CH3)3CN)(N(CH3)2)3", "note": "None up to 923 K in rev-vdW-DF2, r²SCAN+rVV10, optB88-vdW and RPBE. Any metal from the precursor by itself grows at this compound face's rates, though it would soon cover the face, so such growth may be false. The precursor's carbon has no sink in the model's main runs, so any that stays shuts the face, and limits the growth by assumption. A lack of deposition by the precursor alone, or a window's upper end, is therefore no sign that it's stable. In the other limit, if its carbon can also become graphite with no barrier, which may be too easy, the precursor alone first goes on depositing at 350 °C in rev-vdW-DF2. Only bare C atoms and chains become graphite, so any other fragments can jam the face, and delay that by over 100 K. Near or below the simulated amounts of H*, DFT's layers rebuild the face or react, so their saturation is unsure, and a real face may go on reacting."}, {"member": "Ta(CH3)3Cl2", "note": "None up to 923 K in optB88-vdW and RPBE. With shared crowding, none. At 75 °C rev-vdW-DF2 favours solid TaH2 (which is unstable to its elements at 300 °C, and so stands for an impure film) after Al(CH3CH(CH2)CH3)3, by 0.04 eV an atom. The model keeps such atoms on top, for another dose to remove, so a real film may be less pure, or that solid. Any metal from the precursor by itself grows at this compound face's rates, though it would soon cover the face, so such growth may be false. The precursor's carbon has no sink in the model's main runs, so any that stays shuts the face, and limits the growth by assumption. A lack of deposition by the precursor alone, or a window's upper end, is therefore no sign that it's stable. In the other limit, if its carbon can also become graphite with no barrier, which may be too easy, the precursor alone first goes on depositing at 350 °C in rev-vdW-DF2. Only bare C atoms and chains become graphite, so any other fragments can jam the face, and delay that by over 100 K. Whether the film grows up to 400 °C in rev-vdW-DF2 is reversed if a metal atom can join or leave the film with one halogen, as at a kink. In rev-vdW-DF2 at 275 to 400 °C a dose converts or removes nearly all of the main solid in the one layer within reach, so with a deeper reach it might go on. Near or below the simulated amounts of H*, DFT's layers rebuild the face or react, so their saturation is unsure, and a real face may go on reacting.", "rev-vdW-DF2": 348.0, "r²SCAN+rVV10": 373.0}, {"member": "Ta(CH3O)5", "note": "None up to 923 K in rev-vdW-DF2, r²SCAN+rVV10, optB88-vdW and RPBE. The precursor's carbon has no sink in the model's main runs, so any that stays shuts the face, and limits the growth by assumption. A lack of deposition by the precursor alone, or a window's upper end, is therefore no sign that it's stable. In the other limit, if its carbon can also become graphite with no barrier, which may be too easy, the precursor alone still stops up to 650 °C in rev-vdW-DF2. Other residues, or fragments that don't reach bare C, can still shut the face, so that is no sign of stability either. Near or below the simulated amounts of H* and O*, DFT's layers rebuild the face or react, so their saturation is unsure, and a real face may go on reacting."}, {"member": "Ta(N(CH3)2)5", "note": "None up to 923 K in rev-vdW-DF2, r²SCAN+rVV10, optB88-vdW and RPBE. Any metal from the precursor by itself grows at this compound face's rates, though it would soon cover the face, so such growth may be false. The precursor's carbon has no sink in the model's main runs, so any that stays shuts the face, and limits the growth by assumption. A lack of deposition by the precursor alone, or a window's upper end, is therefore no sign that it's stable. In the other limit, if its carbon can also become graphite with no barrier, which may be too easy, the precursor alone still stops up to 650 °C in rev-vdW-DF2. Other residues, or fragments that don't reach bare C, can still shut the face, so that is no sign of stability either. Near or below the simulated amounts of H*, DFT's layers rebuild the face or react, so their saturation is unsure, and a real face may go on reacting."}, {"member": "TaBr5", "note": "None up to 923 K in r²SCAN+rVV10, optB88-vdW and RPBE. With shared crowding, none. AlBr or TaBr4 leaves as fast as its vapour pressure in the model allows at 125 to 200 °C in rev-vdW-DF2; 125 to 200 °C in r²SCAN+rVV10; 175 to 250 °C in optB88-vdW. That rate is an upper bound, and the pressure can be several powers of ten off, so any etching, onset or end of growth there is unsure. At 125 °C in rev-vdW-DF2 the cycles don't settle, but swing, and their mean is given. Such swings need the model's uniform layer, and may not be real. Whether the film grows up to 400 °C in rev-vdW-DF2 is reversed if a metal atom can join or leave the film with one halogen, as at a kink. In rev-vdW-DF2 at 125 and 175 to 400 °C a dose converts or removes nearly all of the main solid in the one layer within reach, so with a deeper reach it might go on. Near or below the simulated amounts of Br* and H*, DFT's layers rebuild the face or react, so their saturation is unsure, and a real face may go on reacting.", "rev-vdW-DF2": 348.0}, {"member": "TaCl5", "note": "None up to 923 K in rev-vdW-DF2, r²SCAN+rVV10, optB88-vdW and RPBE. With shared crowding, 423 K. TaCl4 leaves as fast as its vapour pressure in the model allows at 125 to 175 °C in rev-vdW-DF2; 175 °C in r²SCAN+rVV10; 150 to 225 °C in optB88-vdW. That rate is an upper bound, and the pressure can be several powers of ten off, so any etching, onset or end of growth there is unsure. In rev-vdW-DF2 at 175 to 400 °C a dose converts or removes nearly all of the main solid in the one layer within reach, so with a deeper reach it might go on. Near or below the simulated amounts of Cl* and H*, DFT's layers rebuild the face or react, so their saturation is unsure, and a real face may go on reacting."}, {"member": "TaCp(CO)4", "note": "None up to 923 K in rev-vdW-DF2, r²SCAN+rVV10, optB88-vdW and RPBE. The precursor's carbon has no sink in the model's main runs, so any that stays shuts the face, and limits the growth by assumption. A lack of deposition by the precursor alone, or a window's upper end, is therefore no sign that it's stable. In the other limit, if its carbon can also become graphite with no barrier, which may be too easy, the precursor alone first goes on depositing at 550 °C in rev-vdW-DF2. Only bare C atoms and chains become graphite, so any other fragments can jam the face, and delay that by over 100 K. Near or below the simulated amounts of H*, DFT's layers rebuild the face or react, so their saturation is unsure, and a real face may go on reacting."}, {"member": "TaF5", "note": "None up to 923 K in rev-vdW-DF2, r²SCAN+rVV10, optB88-vdW and RPBE. How much of it would form wasn't calculated. AlF or AlF3 leaves as fast as its vapour pressure in the model allows at 275 to 475 °C in rev-vdW-DF2; 425 to 625 °C in r²SCAN+rVV10; 275 to 375 and 425 to 525 °C in optB88-vdW. That rate is an upper bound, and the pressure can be several powers of ten off, so any etching, onset or end of growth there is unsure. At 300 °C in rev-vdW-DF2; 250 to 300 °C in optB88-vdW the cycles don't settle, but swing, and their mean is given. Such swings need the model's uniform layer, and may not be real. In rev-vdW-DF2 at 300 and 350 to 400 °C a dose converts or removes nearly all of the main solid in the one layer within reach, so with a deeper reach it might go on."}, {"member": "TaI5", "note": "None up to 923 K in rev-vdW-DF2, r²SCAN+rVV10, optB88-vdW and RPBE. Any metal from the precursor by itself grows at this compound face's rates, though it would soon cover the face, so such growth may be false. AlI or TaI4 leaves as fast as its vapour pressure in the model allows at 150 to 225 °C in rev-vdW-DF2; 125 to 200 °C in r²SCAN+rVV10; 175 to 275 °C in optB88-vdW. That rate is an upper bound, and the pressure can be several powers of ten off, so any etching, onset or end of growth there is unsure. In rev-vdW-DF2 TaI5's dose is over 10,000 times its vapour pressure at 50 °C, so it would probably just condense there. The model doesn't let it, so any growth there may be false. In rev-vdW-DF2 at 225 to 400 °C a dose converts or removes nearly all of the main solid in the one layer within reach, so with a deeper reach it might go on. Near or below the simulated amounts of H*, DFT's layers rebuild the face or react, so their saturation is unsure, and a real face may go on reacting."}]}, {"quantity": "the lowest temperature at which the precursor by itself goes on depositing its metal, or a carbide, nitride, oxide or phosphide of it, in K", "methods_and_checks": ["Our own mean-field simulations of thermal ALD on one face of the film, every 25 °C from 50 to 650 °C, with rate constants from plane-wave DFT: rev-vdW-DF2's structures and vibrations, and each functional's single points. Doses are 10 Pa of the precursor for 2 s and 100 Pa of each co-reactant for 10 s. optB88-vdW is close kin to rev-vdW-DF2, and RPBE has no dispersion, which can give a molecule a false barrier to landing. The model has only the film's own surface and buries free carbon only where a quantity says so, so it can miss the decomposition that ends a real window. It assumes that by-products never return, so that an uphill cycle can run, that a dose of Si or B limits itself, and that just one layer of a compound film can react in a cycle, and mixes freely. It also assumes that H and a co-reactant's own species don't crowd the precursor's, though in DFT's layers they do. Many windows rest on that, so a note gives rev-vdW-DF2's value with shared crowding where it differs. Each cycle has its own list of steps, whose choice can change a carbon-bearing precursor's growth hundreds of times, and decide whether there is any. A full layer can jam, since a step's products need their whole size in it, which can give a false lack of growth. Growth can be very sensitive to those sizes: making one residue 7% smaller cut one cycle's a hundredfold, and giving fragments that differ only in H their own sizes, in place of one, moved some onsets by over 200 K, in several functionals alike. Growth counts as the film's where it's near its composition, the precursor doesn't go on depositing with its residues, and no one foreign solid stays favoured, with over one atom a nm² of its foreign elements on the face, through all the doses (in unlimited growth, the precursor's) of the last cycle, or of most of the last ones where they swing. One usually is after some dose, so a real film may be impure. Growth doesn't count as self-limited where a longer dose of the precursor, or of a co-reactant with Al or Zn, was found to raise the deposit steeply, to several layers. All four functionals put every checked deposition from a halide, a carbonyl or RuO4 too far uphill, by about half of its enthalpy's mean size, so a lack of growth, or etching, may be false even where they agree. This model missed our pass mark against published processes (70% of each outcome right, and temperatures within 50 K, better than guessing their median and 75% in order). So did an earlier version, whose cases guided its changes. It ran at its own doses, on flat faces, and is fitted to no case, but wasn't built blind to any. Growth counted, self-limited or not, at any temperature that the paper tried, unless one foreign solid stayed favoured. The figures are rev-vdW-DF2's. Its new cases are too few for a pass. Of 6 processes that grew the metal, it grew it in 3, but all of those are just old cases with one more dose. In 6 that grew an oxide or a nitride, it grew no metal, but nothing else either. For 7 precursors, its temperatures of decomposition were a mean 219 K from the published ones (42% of the absolute temperature; +162 K with its sign), or 120 K (23%; +40 K) if their carbon can become graphite, against 85 K for guessing their median. Many of the published ones are only upper bounds, and one is disputed. On the old cases, which are no test of the changes, it grew the metal in 19 of the 24 that did (RPBE in 4, and rev-vdW-DF2 in 2 if every adsorbate crowds every other), and wrongly in 3 of the 11 that didn't. It was off by 78 K (16%; +58 K) in 18 lowest reported temperatures of growth, against 47 K for guessing, and by 267 K (50%; +255 K) in 8 of decomposition, or 126 K (24%; +37 K) with graphite, against 86 K. Temperatures outside 50 to 650 °C count as those ends, and without graphite 9 of the 15 precursors didn't decompose below 650 °C. Most of the processes that grew the metal burn the ligands of Ru, Rh or Ir, and none confirms the model's growth from a chloride, or of a silicide or an aluminide. The model also missed our pass mark on published processes for Co, Cu, Ni, Pt, W and four nitrides, with no silicide or aluminide among them. They were listed beforehand, but the model was then changed after runs on closely related cycles, and a few weren't calculated. In rev-vdW-DF2 it grew the metal in 13 of 15 that did (7 if every adsorbate crowds every other, and 4 in RPBE), though two of those were only a Cu precursor's own decomposition. The count stayed at 13 until more of nitrogen's steps were added, which made it 14, but that came after these results had been seen, so the gain is no test. It grew the metal in just 2 of 12 more that had been set aside as poorer tests. It grew a conducting nitride in 2 of 10 that did, and only from 450 °C. Of 28 that gave an oxide, another nitride or nothing, it wrongly grew the conductor in 11 (4 with that crowding), and nothing in 14. With O₂ or O₃ as the only co-reactant, all 12 processes of Co, Cu, Ni and W really gave oxides, but it gave the metal in 7. It was off by a mean 122 K (23% of the absolute temperature; +89 K with its sign) in 11 lowest reported temperatures of growth, most of all on the nitrides, against 79 K for guessing their median. In 11 temperatures of decomposition, many only bounds and none on Cu or Ni, it was off by 264 K (51%; +264 K), or 135 K (26%; +84 K) with graphite, against 66 K. Those figures count as 650 °C the 2 that didn't grow below that, and the 7 that didn't decompose (1 with graphite)."], "members": [{"member": "Ta((CH3)3CN)(N(CH3)2)3", "note": "No temperature can be given in RPBE. Any metal from the precursor by itself grows at this compound face's rates, though it would soon cover the face, so such growth may be false. The precursor's carbon has no sink in the model's main runs, so any that stays shuts the face, and limits the growth by assumption. A lack of deposition by the precursor alone, or a window's upper end, is therefore no sign that it's stable. In the other limit, if its carbon can also become graphite with no barrier, which may be too easy, the precursor alone first goes on depositing at 350 °C in rev-vdW-DF2. Only bare C atoms and chains become graphite, so any other fragments can jam the face, and delay that by over 100 K. Near or below the simulated amounts of H*, DFT's layers rebuild the face or react, so their saturation is unsure, and a real face may go on reacting.", "rev-vdW-DF2": 623.0, "r²SCAN+rVV10": 923.0, "optB88-vdW": 648.0}, {"member": "Ta(CH3)3Cl2", "note": "No temperature can be given in RPBE. With shared crowding, 648 K. Any metal from the precursor by itself grows at this compound face's rates, though it would soon cover the face, so such growth may be false. The precursor's carbon has no sink in the model's main runs, so any that stays shuts the face, and limits the growth by assumption. A lack of deposition by the precursor alone, or a window's upper end, is therefore no sign that it's stable. In the other limit, if its carbon can also become graphite with no barrier, which may be too easy, the precursor alone first goes on depositing at 350 °C in rev-vdW-DF2. Only bare C atoms and chains become graphite, so any other fragments can jam the face, and delay that by over 100 K. Near or below the simulated amounts of H*, DFT's layers rebuild the face or react, so their saturation is unsure, and a real face may go on reacting.", "rev-vdW-DF2": 623.0, "r²SCAN+rVV10": 873.0, "optB88-vdW": 623.0}, {"member": "Ta(CH3O)5", "note": "No temperature can be given in rev-vdW-DF2, r²SCAN+rVV10, optB88-vdW and RPBE. The precursor's carbon has no sink in the model's main runs, so any that stays shuts the face, and limits the growth by assumption. A lack of deposition by the precursor alone, or a window's upper end, is therefore no sign that it's stable. In the other limit, if its carbon can also become graphite with no barrier, which may be too easy, the precursor alone still stops up to 650 °C in rev-vdW-DF2. Other residues, or fragments that don't reach bare C, can still shut the face, so that is no sign of stability either. Near or below the simulated amounts of H* and O*, DFT's layers rebuild the face or react, so their saturation is unsure, and a real face may go on reacting."}, {"member": "Ta(N(CH3)2)5", "note": "No temperature can be given in rev-vdW-DF2, r²SCAN+rVV10 and RPBE. Any metal from the precursor by itself grows at this compound face's rates, though it would soon cover the face, so such growth may be false. The precursor's carbon has no sink in the model's main runs, so any that stays shuts the face, and limits the growth by assumption. A lack of deposition by the precursor alone, or a window's upper end, is therefore no sign that it's stable. In the other limit, if its carbon can also become graphite with no barrier, which may be too easy, the precursor alone still stops up to 650 °C in rev-vdW-DF2. Other residues, or fragments that don't reach bare C, can still shut the face, so that is no sign of stability either. Near or below the simulated amounts of H*, DFT's layers rebuild the face or react, so their saturation is unsure, and a real face may go on reacting.", "optB88-vdW": 748.0}, {"member": "TaBr5", "note": "None up to 923 K in rev-vdW-DF2, r²SCAN+rVV10, optB88-vdW and RPBE. TaBr4 leaves as fast as its vapour pressure in the model allows at 125 °C in rev-vdW-DF2; 125 °C in r²SCAN+rVV10; 175 °C in optB88-vdW. That rate is an upper bound, and the pressure can be several powers of ten off, so any etching, onset or end of growth there is unsure. Near or below the simulated amounts of Br*, DFT's layers rebuild the face or react, so their saturation is unsure, and a real face may go on reacting."}, {"member": "TaCl5", "note": "None up to 923 K in rev-vdW-DF2, r²SCAN+rVV10, optB88-vdW and RPBE. TaCl4 leaves as fast as its vapour pressure in the model allows at 150 °C in optB88-vdW. That rate is an upper bound, and the pressure can be several powers of ten off, so any etching, onset or end of growth there is unsure. Near or below the simulated amounts of Cl*, DFT's layers rebuild the face or react, so their saturation is unsure, and a real face may go on reacting."}, {"member": "TaCp(CO)4", "note": "No temperature can be given in rev-vdW-DF2, r²SCAN+rVV10, optB88-vdW and RPBE. The precursor's carbon has no sink in the model's main runs, so any that stays shuts the face, and limits the growth by assumption. A lack of deposition by the precursor alone, or a window's upper end, is therefore no sign that it's stable. In the other limit, if its carbon can also become graphite with no barrier, which may be too easy, the precursor alone first goes on depositing at 550 °C in rev-vdW-DF2. Only bare C atoms and chains become graphite, so any other fragments can jam the face, and delay that by over 100 K. Near or below the simulated amounts of H*, DFT's layers rebuild the face or react, so their saturation is unsure, and a real face may go on reacting."}, {"member": "TaF5", "note": "None up to 923 K in rev-vdW-DF2, r²SCAN+rVV10, optB88-vdW and RPBE. AlF or AlF3 leaves as fast as its vapour pressure in the model allows at 375 °C in rev-vdW-DF2; 425 to 450 and 500 °C in r²SCAN+rVV10; 425 °C in optB88-vdW. That rate is an upper bound, and the pressure can be several powers of ten off, so any etching, onset or end of growth there is unsure."}, {"member": "TaI5", "note": "None up to 923 K in rev-vdW-DF2, r²SCAN+rVV10 and optB88-vdW. Any metal from the precursor by itself grows at this compound face's rates, though it would soon cover the face, so such growth may be false. TaI4 leaves as fast as its vapour pressure in the model allows at 150 °C in rev-vdW-DF2; 125 to 150 °C in r²SCAN+rVV10; 200 to 250 °C in optB88-vdW. That rate is an upper bound, and the pressure can be several powers of ten off, so any etching, onset or end of growth there is unsure. In rev-vdW-DF2 TaI5's dose is over 10,000 times its vapour pressure at 50 °C, so it would probably just condense there. The model doesn't let it, so any growth there may be false.", "RPBE": 748.0}], "agreement": {"margin": 25.0, "all methods but RPBE": {"on_each_member's_sign": {"agree": 2, "disagree": 0}, "on_each_pair's_order": {"agree": 0, "disagree": 0, "too_close_to_tell": 1}}, "all methods": {"on_each_member's_sign": {"agree": 2, "disagree": 0}, "on_each_pair's_order": {"agree": 0, "disagree": 0, "too_close_to_tell": 1}}, "rev-vdW-DF2 against optB88-vdW": {"on_each_member's_sign": {"agree": 2, "disagree": 0}, "on_each_pair's_order": {"agree": 0, "disagree": 0, "too_close_to_tell": 1}, "mean_difference": -12.5, "mean_absolute_difference_as_percent_of_the_mean_size": 2.0, "mean_absolute_difference_in_changes_between_members_as_percent_of_their_mean_size": null}, "r²SCAN+rVV10 against optB88-vdW": {"on_each_member's_sign": {"agree": 2, "disagree": 0}, "on_each_pair's_order": {"agree": 0, "disagree": 0, "too_close_to_tell": 1}, "mean_difference": 262.0, "mean_absolute_difference_as_percent_of_the_mean_size": 41.3, "mean_absolute_difference_in_changes_between_members_as_percent_of_their_mean_size": null}}}, {"quantity": "the lowest temperature at which one dose of the precursor by itself leaves a C atom a nm² in broken ligands, in K", "methods_and_checks": ["Our own mean-field simulations of thermal ALD on one face of the film, every 25 °C from 50 to 650 °C, with rate constants from plane-wave DFT: rev-vdW-DF2's structures and vibrations, and each functional's single points. Doses are 10 Pa of the precursor for 2 s and 100 Pa of each co-reactant for 10 s. optB88-vdW is close kin to rev-vdW-DF2, and RPBE has no dispersion, which can give a molecule a false barrier to landing. The model has only the film's own surface and buries free carbon only where a quantity says so, so it can miss the decomposition that ends a real window. It assumes that by-products never return, so that an uphill cycle can run, that a dose of Si or B limits itself, and that just one layer of a compound film can react in a cycle, and mixes freely. It also assumes that H and a co-reactant's own species don't crowd the precursor's, though in DFT's layers they do. Many windows rest on that, so a note gives rev-vdW-DF2's value with shared crowding where it differs. Each cycle has its own list of steps, whose choice can change a carbon-bearing precursor's growth hundreds of times, and decide whether there is any. A full layer can jam, since a step's products need their whole size in it, which can give a false lack of growth. Growth can be very sensitive to those sizes: making one residue 7% smaller cut one cycle's a hundredfold, and giving fragments that differ only in H their own sizes, in place of one, moved some onsets by over 200 K, in several functionals alike. Growth counts as the film's where it's near its composition, the precursor doesn't go on depositing with its residues, and no one foreign solid stays favoured, with over one atom a nm² of its foreign elements on the face, through all the doses (in unlimited growth, the precursor's) of the last cycle, or of most of the last ones where they swing. One usually is after some dose, so a real film may be impure. Growth doesn't count as self-limited where a longer dose of the precursor, or of a co-reactant with Al or Zn, was found to raise the deposit steeply, to several layers. All four functionals put every checked deposition from a halide, a carbonyl or RuO4 too far uphill, by about half of its enthalpy's mean size, so a lack of growth, or etching, may be false even where they agree. This model missed our pass mark against published processes (70% of each outcome right, and temperatures within 50 K, better than guessing their median and 75% in order). So did an earlier version, whose cases guided its changes. It ran at its own doses, on flat faces, and is fitted to no case, but wasn't built blind to any. Growth counted, self-limited or not, at any temperature that the paper tried, unless one foreign solid stayed favoured. The figures are rev-vdW-DF2's. Its new cases are too few for a pass. Of 6 processes that grew the metal, it grew it in 3, but all of those are just old cases with one more dose. In 6 that grew an oxide or a nitride, it grew no metal, but nothing else either. For 7 precursors, its temperatures of decomposition were a mean 219 K from the published ones (42% of the absolute temperature; +162 K with its sign), or 120 K (23%; +40 K) if their carbon can become graphite, against 85 K for guessing their median. Many of the published ones are only upper bounds, and one is disputed. On the old cases, which are no test of the changes, it grew the metal in 19 of the 24 that did (RPBE in 4, and rev-vdW-DF2 in 2 if every adsorbate crowds every other), and wrongly in 3 of the 11 that didn't. It was off by 78 K (16%; +58 K) in 18 lowest reported temperatures of growth, against 47 K for guessing, and by 267 K (50%; +255 K) in 8 of decomposition, or 126 K (24%; +37 K) with graphite, against 86 K. Temperatures outside 50 to 650 °C count as those ends, and without graphite 9 of the 15 precursors didn't decompose below 650 °C. Most of the processes that grew the metal burn the ligands of Ru, Rh or Ir, and none confirms the model's growth from a chloride, or of a silicide or an aluminide. The model also missed our pass mark on published processes for Co, Cu, Ni, Pt, W and four nitrides, with no silicide or aluminide among them. They were listed beforehand, but the model was then changed after runs on closely related cycles, and a few weren't calculated. In rev-vdW-DF2 it grew the metal in 13 of 15 that did (7 if every adsorbate crowds every other, and 4 in RPBE), though two of those were only a Cu precursor's own decomposition. The count stayed at 13 until more of nitrogen's steps were added, which made it 14, but that came after these results had been seen, so the gain is no test. It grew the metal in just 2 of 12 more that had been set aside as poorer tests. It grew a conducting nitride in 2 of 10 that did, and only from 450 °C. Of 28 that gave an oxide, another nitride or nothing, it wrongly grew the conductor in 11 (4 with that crowding), and nothing in 14. With O₂ or O₃ as the only co-reactant, all 12 processes of Co, Cu, Ni and W really gave oxides, but it gave the metal in 7. It was off by a mean 122 K (23% of the absolute temperature; +89 K with its sign) in 11 lowest reported temperatures of growth, most of all on the nitrides, against 79 K for guessing their median. In 11 temperatures of decomposition, many only bounds and none on Cu or Ni, it was off by 264 K (51%; +264 K), or 135 K (26%; +84 K) with graphite, against 66 K. Those figures count as 650 °C the 2 that didn't grow below that, and the 7 that didn't decompose (1 with graphite)."], "members": [{"member": "Ta((CH3)3CN)(N(CH3)2)3", "note": "None up to 923 K in RPBE. Any metal from the precursor by itself grows at this compound face's rates, though it would soon cover the face, so such growth may be false. The precursor's carbon has no sink in the model's main runs, so any that stays shuts the face, and limits the growth by assumption. A lack of deposition by the precursor alone, or a window's upper end, is therefore no sign that it's stable. In the other limit, if its carbon can also become graphite with no barrier, which may be too easy, the precursor alone first goes on depositing at 350 °C in rev-vdW-DF2. Only bare C atoms and chains become graphite, so any other fragments can jam the face, and delay that by over 100 K. Near or below the simulated amounts of H*, DFT's layers rebuild the face or react, so their saturation is unsure, and a real face may go on reacting.", "rev-vdW-DF2": 748.0, "optB88-vdW": 798.0}, {"member": "Ta(CH3)3Cl2", "note": "None up to 923 K in rev-vdW-DF2, r²SCAN+rVV10 and RPBE. Any metal from the precursor by itself grows at this compound face's rates, though it would soon cover the face, so such growth may be false. The precursor's carbon has no sink in the model's main runs, so any that stays shuts the face, and limits the growth by assumption. A lack of deposition by the precursor alone, or a window's upper end, is therefore no sign that it's stable. In the other limit, if its carbon can also become graphite with no barrier, which may be too easy, the precursor alone first goes on depositing at 350 °C in rev-vdW-DF2. Only bare C atoms and chains become graphite, so any other fragments can jam the face, and delay that by over 100 K. Near or below the simulated amounts of H*, DFT's layers rebuild the face or react, so their saturation is unsure, and a real face may go on reacting."}, {"member": "Ta(CH3O)5", "note": "None up to 923 K in rev-vdW-DF2, r²SCAN+rVV10 and RPBE. The precursor's carbon has no sink in the model's main runs, so any that stays shuts the face, and limits the growth by assumption. A lack of deposition by the precursor alone, or a window's upper end, is therefore no sign that it's stable. In the other limit, if its carbon can also become graphite with no barrier, which may be too easy, the precursor alone still stops up to 650 °C in rev-vdW-DF2. Other residues, or fragments that don't reach bare C, can still shut the face, so that is no sign of stability either. Near or below the simulated amounts of H* and O*, DFT's layers rebuild the face or react, so their saturation is unsure, and a real face may go on reacting.", "optB88-vdW": 548.0}, {"member": "Ta(N(CH3)2)5", "note": "None up to 923 K in rev-vdW-DF2 and RPBE. Any metal from the precursor by itself grows at this compound face's rates, though it would soon cover the face, so such growth may be false. The precursor's carbon has no sink in the model's main runs, so any that stays shuts the face, and limits the growth by assumption. A lack of deposition by the precursor alone, or a window's upper end, is therefore no sign that it's stable. In the other limit, if its carbon can also become graphite with no barrier, which may be too easy, the precursor alone still stops up to 650 °C in rev-vdW-DF2. Other residues, or fragments that don't reach bare C, can still shut the face, so that is no sign of stability either. Near or below the simulated amounts of H*, DFT's layers rebuild the face or react, so their saturation is unsure, and a real face may go on reacting.", "optB88-vdW": 473.0}, {"member": "TaCp(CO)4", "note": "None up to 923 K in RPBE. The precursor's carbon has no sink in the model's main runs, so any that stays shuts the face, and limits the growth by assumption. A lack of deposition by the precursor alone, or a window's upper end, is therefore no sign that it's stable. In the other limit, if its carbon can also become graphite with no barrier, which may be too easy, the precursor alone first goes on depositing at 550 °C in rev-vdW-DF2. Only bare C atoms and chains become graphite, so any other fragments can jam the face, and delay that by over 100 K. Near or below the simulated amounts of H*, DFT's layers rebuild the face or react, so their saturation is unsure, and a real face may go on reacting.", "rev-vdW-DF2": 623.0, "optB88-vdW": 623.0}]}, {"quantity": "the lowest temperature at which the precursor by itself goes on depositing if its carbon can also become graphite with no barrier, in K", "methods_and_checks": ["Our own mean-field simulations of thermal ALD on one face of the film, every 25 °C from 50 to 650 °C, with rate constants from plane-wave DFT: rev-vdW-DF2's structures and vibrations, and each functional's single points. Doses are 10 Pa of the precursor for 2 s and 100 Pa of each co-reactant for 10 s. optB88-vdW is close kin to rev-vdW-DF2, and RPBE has no dispersion, which can give a molecule a false barrier to landing. The model has only the film's own surface and buries free carbon only where a quantity says so, so it can miss the decomposition that ends a real window. It assumes that by-products never return, so that an uphill cycle can run, that a dose of Si or B limits itself, and that just one layer of a compound film can react in a cycle, and mixes freely. It also assumes that H and a co-reactant's own species don't crowd the precursor's, though in DFT's layers they do. Many windows rest on that, so a note gives rev-vdW-DF2's value with shared crowding where it differs. Each cycle has its own list of steps, whose choice can change a carbon-bearing precursor's growth hundreds of times, and decide whether there is any. A full layer can jam, since a step's products need their whole size in it, which can give a false lack of growth. Growth can be very sensitive to those sizes: making one residue 7% smaller cut one cycle's a hundredfold, and giving fragments that differ only in H their own sizes, in place of one, moved some onsets by over 200 K, in several functionals alike. Growth counts as the film's where it's near its composition, the precursor doesn't go on depositing with its residues, and no one foreign solid stays favoured, with over one atom a nm² of its foreign elements on the face, through all the doses (in unlimited growth, the precursor's) of the last cycle, or of most of the last ones where they swing. One usually is after some dose, so a real film may be impure. Growth doesn't count as self-limited where a longer dose of the precursor, or of a co-reactant with Al or Zn, was found to raise the deposit steeply, to several layers. All four functionals put every checked deposition from a halide, a carbonyl or RuO4 too far uphill, by about half of its enthalpy's mean size, so a lack of growth, or etching, may be false even where they agree. This model missed our pass mark against published processes (70% of each outcome right, and temperatures within 50 K, better than guessing their median and 75% in order). So did an earlier version, whose cases guided its changes. It ran at its own doses, on flat faces, and is fitted to no case, but wasn't built blind to any. Growth counted, self-limited or not, at any temperature that the paper tried, unless one foreign solid stayed favoured. The figures are rev-vdW-DF2's. Its new cases are too few for a pass. Of 6 processes that grew the metal, it grew it in 3, but all of those are just old cases with one more dose. In 6 that grew an oxide or a nitride, it grew no metal, but nothing else either. For 7 precursors, its temperatures of decomposition were a mean 219 K from the published ones (42% of the absolute temperature; +162 K with its sign), or 120 K (23%; +40 K) if their carbon can become graphite, against 85 K for guessing their median. Many of the published ones are only upper bounds, and one is disputed. On the old cases, which are no test of the changes, it grew the metal in 19 of the 24 that did (RPBE in 4, and rev-vdW-DF2 in 2 if every adsorbate crowds every other), and wrongly in 3 of the 11 that didn't. It was off by 78 K (16%; +58 K) in 18 lowest reported temperatures of growth, against 47 K for guessing, and by 267 K (50%; +255 K) in 8 of decomposition, or 126 K (24%; +37 K) with graphite, against 86 K. Temperatures outside 50 to 650 °C count as those ends, and without graphite 9 of the 15 precursors didn't decompose below 650 °C. Most of the processes that grew the metal burn the ligands of Ru, Rh or Ir, and none confirms the model's growth from a chloride, or of a silicide or an aluminide. The model also missed our pass mark on published processes for Co, Cu, Ni, Pt, W and four nitrides, with no silicide or aluminide among them. They were listed beforehand, but the model was then changed after runs on closely related cycles, and a few weren't calculated. In rev-vdW-DF2 it grew the metal in 13 of 15 that did (7 if every adsorbate crowds every other, and 4 in RPBE), though two of those were only a Cu precursor's own decomposition. The count stayed at 13 until more of nitrogen's steps were added, which made it 14, but that came after these results had been seen, so the gain is no test. It grew the metal in just 2 of 12 more that had been set aside as poorer tests. It grew a conducting nitride in 2 of 10 that did, and only from 450 °C. Of 28 that gave an oxide, another nitride or nothing, it wrongly grew the conductor in 11 (4 with that crowding), and nothing in 14. With O₂ or O₃ as the only co-reactant, all 12 processes of Co, Cu, Ni and W really gave oxides, but it gave the metal in 7. It was off by a mean 122 K (23% of the absolute temperature; +89 K with its sign) in 11 lowest reported temperatures of growth, most of all on the nitrides, against 79 K for guessing their median. In 11 temperatures of decomposition, many only bounds and none on Cu or Ni, it was off by 264 K (51%; +264 K), or 135 K (26%; +84 K) with graphite, against 66 K. Those figures count as 650 °C the 2 that didn't grow below that, and the 7 that didn't decompose (1 with graphite)."], "members": [{"member": "Ta((CH3)3CN)(N(CH3)2)3", "note": "No temperature can be given in RPBE. Any metal from the precursor by itself grows at this compound face's rates, though it would soon cover the face, so such growth may be false. The precursor's carbon has no sink in the model's main runs, so any that stays shuts the face, and limits the growth by assumption. A lack of deposition by the precursor alone, or a window's upper end, is therefore no sign that it's stable. In the other limit, if its carbon can also become graphite with no barrier, which may be too easy, the precursor alone first goes on depositing at 350 °C in rev-vdW-DF2. Only bare C atoms and chains become graphite, so any other fragments can jam the face, and delay that by over 100 K. Near or below the simulated amounts of H*, DFT's layers rebuild the face or react, so their saturation is unsure, and a real face may go on reacting.", "rev-vdW-DF2": 623.0, "r²SCAN+rVV10": 648.0, "optB88-vdW": 648.0}, {"member": "Ta(CH3)3Cl2", "note": "No temperature can be given in RPBE. Any metal from the precursor by itself grows at this compound face's rates, though it would soon cover the face, so such growth may be false. The precursor's carbon has no sink in the model's main runs, so any that stays shuts the face, and limits the growth by assumption. A lack of deposition by the precursor alone, or a window's upper end, is therefore no sign that it's stable. In the other limit, if its carbon can also become graphite with no barrier, which may be too easy, the precursor alone first goes on depositing at 350 °C in rev-vdW-DF2. Only bare C atoms and chains become graphite, so any other fragments can jam the face, and delay that by over 100 K. Near or below the simulated amounts of H*, DFT's layers rebuild the face or react, so their saturation is unsure, and a real face may go on reacting.", "rev-vdW-DF2": 623.0, "r²SCAN+rVV10": 873.0, "optB88-vdW": 623.0}, {"member": "Ta(CH3O)5", "note": "No temperature can be given in rev-vdW-DF2, r²SCAN+rVV10, optB88-vdW and RPBE. The precursor's carbon has no sink in the model's main runs, so any that stays shuts the face, and limits the growth by assumption. A lack of deposition by the precursor alone, or a window's upper end, is therefore no sign that it's stable. In the other limit, if its carbon can also become graphite with no barrier, which may be too easy, the precursor alone still stops up to 650 °C in rev-vdW-DF2. Other residues, or fragments that don't reach bare C, can still shut the face, so that is no sign of stability either. Near or below the simulated amounts of H* and O*, DFT's layers rebuild the face or react, so their saturation is unsure, and a real face may go on reacting."}, {"member": "Ta(N(CH3)2)5", "note": "No temperature can be given in rev-vdW-DF2, r²SCAN+rVV10 and RPBE. Any metal from the precursor by itself grows at this compound face's rates, though it would soon cover the face, so such growth may be false. The precursor's carbon has no sink in the model's main runs, so any that stays shuts the face, and limits the growth by assumption. A lack of deposition by the precursor alone, or a window's upper end, is therefore no sign that it's stable. In the other limit, if its carbon can also become graphite with no barrier, which may be too easy, the precursor alone still stops up to 650 °C in rev-vdW-DF2. Other residues, or fragments that don't reach bare C, can still shut the face, so that is no sign of stability either. Near or below the simulated amounts of H*, DFT's layers rebuild the face or react, so their saturation is unsure, and a real face may go on reacting.", "optB88-vdW": 748.0}, {"member": "TaCp(CO)4", "note": "No temperature can be given in r²SCAN+rVV10 and RPBE. With shared crowding, 848 K. The precursor's carbon has no sink in the model's main runs, so any that stays shuts the face, and limits the growth by assumption. A lack of deposition by the precursor alone, or a window's upper end, is therefore no sign that it's stable. In the other limit, if its carbon can also become graphite with no barrier, which may be too easy, the precursor alone first goes on depositing at 550 °C in rev-vdW-DF2. Only bare C atoms and chains become graphite, so any other fragments can jam the face, and delay that by over 100 K. Near or below the simulated amounts of H*, DFT's layers rebuild the face or react, so their saturation is unsure, and a real face may go on reacting.", "rev-vdW-DF2": 823.0, "optB88-vdW": 798.0}], "agreement": {"margin": 25.0, "all methods": {"on_each_member's_sign": {"agree": 3, "disagree": 0}, "on_each_pair's_order": {"agree": 2, "disagree": 0, "too_close_to_tell": 1}}, "rev-vdW-DF2 against optB88-vdW": {"on_each_member's_sign": {"agree": 3, "disagree": 0}, "on_each_pair's_order": {"agree": 2, "disagree": 0, "too_close_to_tell": 1}, "mean_difference": 0.0, "mean_absolute_difference_as_percent_of_the_mean_size": 2.4, "mean_absolute_difference_in_changes_between_members_as_percent_of_their_mean_size": 28.6}, "r²SCAN+rVV10 against optB88-vdW": {"on_each_member's_sign": {"agree": 2, "disagree": 0}, "on_each_pair's_order": {"agree": 0, "disagree": 0, "too_close_to_tell": 1}, "mean_difference": 125.0, "mean_absolute_difference_as_percent_of_the_mean_size": 19.7, "mean_absolute_difference_in_changes_between_members_as_percent_of_their_mean_size": null}}}, {"quantity": "the width of the film's window of self-limited growth up to 400 °C, in K (25 for each temperature in it)", "methods_and_checks": ["Our own mean-field simulations of thermal ALD on one face of the film, every 25 °C from 50 to 650 °C, with rate constants from plane-wave DFT: rev-vdW-DF2's structures and vibrations, and each functional's single points. Doses are 10 Pa of the precursor for 2 s and 100 Pa of each co-reactant for 10 s. optB88-vdW is close kin to rev-vdW-DF2, and RPBE has no dispersion, which can give a molecule a false barrier to landing. The model has only the film's own surface and buries free carbon only where a quantity says so, so it can miss the decomposition that ends a real window. It assumes that by-products never return, so that an uphill cycle can run, that a dose of Si or B limits itself, and that just one layer of a compound film can react in a cycle, and mixes freely. It also assumes that H and a co-reactant's own species don't crowd the precursor's, though in DFT's layers they do. Many windows rest on that, so a note gives rev-vdW-DF2's value with shared crowding where it differs. Each cycle has its own list of steps, whose choice can change a carbon-bearing precursor's growth hundreds of times, and decide whether there is any. A full layer can jam, since a step's products need their whole size in it, which can give a false lack of growth. Growth can be very sensitive to those sizes: making one residue 7% smaller cut one cycle's a hundredfold, and giving fragments that differ only in H their own sizes, in place of one, moved some onsets by over 200 K, in several functionals alike. Growth counts as the film's where it's near its composition, the precursor doesn't go on depositing with its residues, and no one foreign solid stays favoured, with over one atom a nm² of its foreign elements on the face, through all the doses (in unlimited growth, the precursor's) of the last cycle, or of most of the last ones where they swing. One usually is after some dose, so a real film may be impure. Growth doesn't count as self-limited where a longer dose of the precursor, or of a co-reactant with Al or Zn, was found to raise the deposit steeply, to several layers. All four functionals put every checked deposition from a halide, a carbonyl or RuO4 too far uphill, by about half of its enthalpy's mean size, so a lack of growth, or etching, may be false even where they agree. This model missed our pass mark against published processes (70% of each outcome right, and temperatures within 50 K, better than guessing their median and 75% in order). So did an earlier version, whose cases guided its changes. It ran at its own doses, on flat faces, and is fitted to no case, but wasn't built blind to any. Growth counted, self-limited or not, at any temperature that the paper tried, unless one foreign solid stayed favoured. The figures are rev-vdW-DF2's. Its new cases are too few for a pass. Of 6 processes that grew the metal, it grew it in 3, but all of those are just old cases with one more dose. In 6 that grew an oxide or a nitride, it grew no metal, but nothing else either. For 7 precursors, its temperatures of decomposition were a mean 219 K from the published ones (42% of the absolute temperature; +162 K with its sign), or 120 K (23%; +40 K) if their carbon can become graphite, against 85 K for guessing their median. Many of the published ones are only upper bounds, and one is disputed. On the old cases, which are no test of the changes, it grew the metal in 19 of the 24 that did (RPBE in 4, and rev-vdW-DF2 in 2 if every adsorbate crowds every other), and wrongly in 3 of the 11 that didn't. It was off by 78 K (16%; +58 K) in 18 lowest reported temperatures of growth, against 47 K for guessing, and by 267 K (50%; +255 K) in 8 of decomposition, or 126 K (24%; +37 K) with graphite, against 86 K. Temperatures outside 50 to 650 °C count as those ends, and without graphite 9 of the 15 precursors didn't decompose below 650 °C. Most of the processes that grew the metal burn the ligands of Ru, Rh or Ir, and none confirms the model's growth from a chloride, or of a silicide or an aluminide. The model also missed our pass mark on published processes for Co, Cu, Ni, Pt, W and four nitrides, with no silicide or aluminide among them. They were listed beforehand, but the model was then changed after runs on closely related cycles, and a few weren't calculated. In rev-vdW-DF2 it grew the metal in 13 of 15 that did (7 if every adsorbate crowds every other, and 4 in RPBE), though two of those were only a Cu precursor's own decomposition. The count stayed at 13 until more of nitrogen's steps were added, which made it 14, but that came after these results had been seen, so the gain is no test. It grew the metal in just 2 of 12 more that had been set aside as poorer tests. It grew a conducting nitride in 2 of 10 that did, and only from 450 °C. Of 28 that gave an oxide, another nitride or nothing, it wrongly grew the conductor in 11 (4 with that crowding), and nothing in 14. With O₂ or O₃ as the only co-reactant, all 12 processes of Co, Cu, Ni and W really gave oxides, but it gave the metal in 7. It was off by a mean 122 K (23% of the absolute temperature; +89 K with its sign) in 11 lowest reported temperatures of growth, most of all on the nitrides, against 79 K for guessing their median. In 11 temperatures of decomposition, many only bounds and none on Cu or Ni, it was off by 264 K (51%; +264 K), or 135 K (26%; +84 K) with graphite, against 66 K. Those figures count as 650 °C the 2 that didn't grow below that, and the 7 that didn't decompose (1 with graphite)."], "members": [{"member": "Ta((CH3)3CN)(N(CH3)2)3", "note": "Any metal from the precursor by itself grows at this compound face's rates, though it would soon cover the face, so such growth may be false. The precursor's carbon has no sink in the model's main runs, so any that stays shuts the face, and limits the growth by assumption. A lack of deposition by the precursor alone, or a window's upper end, is therefore no sign that it's stable. In the other limit, if its carbon can also become graphite with no barrier, which may be too easy, the precursor alone first goes on depositing at 350 °C in rev-vdW-DF2. Only bare C atoms and chains become graphite, so any other fragments can jam the face, and delay that by over 100 K. Near or below the simulated amounts of H*, DFT's layers rebuild the face or react, so their saturation is unsure, and a real face may go on reacting.", "rev-vdW-DF2": 0.0, "r²SCAN+rVV10": 0.0, "optB88-vdW": 0.0, "RPBE": 0.0}, {"member": "Ta(CH3)3Cl2", "note": "Any metal from the precursor by itself grows at this compound face's rates, though it would soon cover the face, so such growth may be false. The precursor's carbon has no sink in the model's main runs, so any that stays shuts the face, and limits the growth by assumption. A lack of deposition by the precursor alone, or a window's upper end, is therefore no sign that it's stable. In the other limit, if its carbon can also become graphite with no barrier, which may be too easy, the precursor alone first goes on depositing at 350 °C in rev-vdW-DF2. Only bare C atoms and chains become graphite, so any other fragments can jam the face, and delay that by over 100 K. Whether the film grows up to 400 °C in rev-vdW-DF2 is reversed if a metal atom can join or leave the film with one halogen, as at a kink. In rev-vdW-DF2 at 275 to 400 °C a dose converts or removes nearly all of the main solid in the one layer within reach, so with a deeper reach it might go on. Near or below the simulated amounts of H*, DFT's layers rebuild the face or react, so their saturation is unsure, and a real face may go on reacting.", "rev-vdW-DF2": 0.0, "r²SCAN+rVV10": 0.0, "optB88-vdW": 0.0, "RPBE": 0.0}, {"member": "Ta(CH3O)5", "note": "The precursor's carbon has no sink in the model's main runs, so any that stays shuts the face, and limits the growth by assumption. A lack of deposition by the precursor alone, or a window's upper end, is therefore no sign that it's stable. In the other limit, if its carbon can also become graphite with no barrier, which may be too easy, the precursor alone still stops up to 650 °C in rev-vdW-DF2. Other residues, or fragments that don't reach bare C, can still shut the face, so that is no sign of stability either. Near or below the simulated amounts of H* and O*, DFT's layers rebuild the face or react, so their saturation is unsure, and a real face may go on reacting.", "rev-vdW-DF2": 0.0, "r²SCAN+rVV10": 0.0, "optB88-vdW": 0.0, "RPBE": 0.0}, {"member": "Ta(N(CH3)2)5", "note": "Any metal from the precursor by itself grows at this compound face's rates, though it would soon cover the face, so such growth may be false. The precursor's carbon has no sink in the model's main runs, so any that stays shuts the face, and limits the growth by assumption. A lack of deposition by the precursor alone, or a window's upper end, is therefore no sign that it's stable. In the other limit, if its carbon can also become graphite with no barrier, which may be too easy, the precursor alone still stops up to 650 °C in rev-vdW-DF2. Other residues, or fragments that don't reach bare C, can still shut the face, so that is no sign of stability either. Near or below the simulated amounts of H*, DFT's layers rebuild the face or react, so their saturation is unsure, and a real face may go on reacting.", "rev-vdW-DF2": 0.0, "r²SCAN+rVV10": 0.0, "optB88-vdW": 0.0, "RPBE": 0.0}, {"member": "TaBr5", "note": "AlBr or TaBr4 leaves as fast as its vapour pressure in the model allows at 125 to 200 °C in rev-vdW-DF2; 125 to 200 °C in r²SCAN+rVV10; 175 to 250 °C in optB88-vdW. That rate is an upper bound, and the pressure can be several powers of ten off, so any etching, onset or end of growth there is unsure. At 125 °C in rev-vdW-DF2 the cycles don't settle, but swing, and their mean is given. Such swings need the model's uniform layer, and may not be real. Whether the film grows up to 400 °C in rev-vdW-DF2 is reversed if a metal atom can join or leave the film with one halogen, as at a kink. In rev-vdW-DF2 at 125 and 175 to 400 °C a dose converts or removes nearly all of the main solid in the one layer within reach, so with a deeper reach it might go on. Near or below the simulated amounts of Br* and H*, DFT's layers rebuild the face or react, so their saturation is unsure, and a real face may go on reacting.", "rev-vdW-DF2": 0.0, "r²SCAN+rVV10": 0.0, "optB88-vdW": 0.0, "RPBE": 0.0}, {"member": "TaCl5", "note": "TaCl4 leaves as fast as its vapour pressure in the model allows at 125 to 175 °C in rev-vdW-DF2; 175 °C in r²SCAN+rVV10; 150 to 225 °C in optB88-vdW. That rate is an upper bound, and the pressure can be several powers of ten off, so any etching, onset or end of growth there is unsure. In rev-vdW-DF2 at 175 to 400 °C a dose converts or removes nearly all of the main solid in the one layer within reach, so with a deeper reach it might go on. Near or below the simulated amounts of Cl* and H*, DFT's layers rebuild the face or react, so their saturation is unsure, and a real face may go on reacting.", "rev-vdW-DF2": 0.0, "r²SCAN+rVV10": 0.0, "optB88-vdW": 0.0, "RPBE": 0.0}, {"member": "TaCp(CO)4", "note": "The precursor's carbon has no sink in the model's main runs, so any that stays shuts the face, and limits the growth by assumption. A lack of deposition by the precursor alone, or a window's upper end, is therefore no sign that it's stable. In the other limit, if its carbon can also become graphite with no barrier, which may be too easy, the precursor alone first goes on depositing at 550 °C in rev-vdW-DF2. Only bare C atoms and chains become graphite, so any other fragments can jam the face, and delay that by over 100 K. Near or below the simulated amounts of H*, DFT's layers rebuild the face or react, so their saturation is unsure, and a real face may go on reacting.", "rev-vdW-DF2": 0.0, "r²SCAN+rVV10": 0.0, "optB88-vdW": 0.0, "RPBE": 0.0}, {"member": "TaF5", "note": "AlF or AlF3 leaves as fast as its vapour pressure in the model allows at 275 to 475 °C in rev-vdW-DF2; 425 to 625 °C in r²SCAN+rVV10; 275 to 375 and 425 to 525 °C in optB88-vdW. That rate is an upper bound, and the pressure can be several powers of ten off, so any etching, onset or end of growth there is unsure. At 300 °C in rev-vdW-DF2; 250 to 300 °C in optB88-vdW the cycles don't settle, but swing, and their mean is given. Such swings need the model's uniform layer, and may not be real. In rev-vdW-DF2 at 300 and 350 to 400 °C a dose converts or removes nearly all of the main solid in the one layer within reach, so with a deeper reach it might go on.", "rev-vdW-DF2": 0.0, "r²SCAN+rVV10": 0.0, "optB88-vdW": 0.0, "RPBE": 0.0}, {"member": "TaI5", "note": "Any metal from the precursor by itself grows at this compound face's rates, though it would soon cover the face, so such growth may be false. AlI or TaI4 leaves as fast as its vapour pressure in the model allows at 150 to 225 °C in rev-vdW-DF2; 125 to 200 °C in r²SCAN+rVV10; 175 to 275 °C in optB88-vdW. That rate is an upper bound, and the pressure can be several powers of ten off, so any etching, onset or end of growth there is unsure. In rev-vdW-DF2 TaI5's dose is over 10,000 times its vapour pressure at 50 °C, so it would probably just condense there. The model doesn't let it, so any growth there may be false. In rev-vdW-DF2 at 225 to 400 °C a dose converts or removes nearly all of the main solid in the one layer within reach, so with a deeper reach it might go on. Near or below the simulated amounts of H*, DFT's layers rebuild the face or react, so their saturation is unsure, and a real face may go on reacting.", "rev-vdW-DF2": 0.0, "r²SCAN+rVV10": 0.0, "optB88-vdW": 0.0, "RPBE": 0.0}], "agreement": {"margin": 25.0, "all methods but RPBE": {"on_each_member's_sign": {"agree": 0, "disagree": 0, "too_close_to_tell": 9}, "on_each_pair's_order": {"agree": 0, "disagree": 0, "too_close_to_tell": 36}}, "all methods": {"on_each_member's_sign": {"agree": 0, "disagree": 0, "too_close_to_tell": 9}, "on_each_pair's_order": {"agree": 0, "disagree": 0, "too_close_to_tell": 36}}, "r²SCAN+rVV10 against rev-vdW-DF2": {"on_each_member's_sign": {"agree": 0, "disagree": 0, "too_close_to_tell": 9}, "on_each_pair's_order": {"agree": 0, "disagree": 0, "too_close_to_tell": 36}, "mean_difference": 0.0, "mean_absolute_difference_as_percent_of_the_mean_size": null, "mean_absolute_difference_in_changes_between_members_as_percent_of_their_mean_size": null}, "optB88-vdW against rev-vdW-DF2": {"on_each_member's_sign": {"agree": 0, "disagree": 0, "too_close_to_tell": 9}, "on_each_pair's_order": {"agree": 0, "disagree": 0, "too_close_to_tell": 36}, "mean_difference": 0.0, "mean_absolute_difference_as_percent_of_the_mean_size": null, "mean_absolute_difference_in_changes_between_members_as_percent_of_their_mean_size": null}, "RPBE against rev-vdW-DF2": {"on_each_member's_sign": {"agree": 0, "disagree": 0, "too_close_to_tell": 9}, "on_each_pair's_order": {"agree": 0, "disagree": 0, "too_close_to_tell": 36}, "mean_difference": 0.0, "mean_absolute_difference_as_percent_of_the_mean_size": null, "mean_absolute_difference_in_changes_between_members_as_percent_of_their_mean_size": null}}}]}